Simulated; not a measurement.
{"series": "Wet etching by H₂O₂ with HF, as an oxidant, with 3 further water molecules: Si–Si bonds of a centre with H in cages cut from silicon", "what_changes": "the site", "about": "These values are gathered from the members' own records, and the series may have further members that aren't given here. A pair of members is compared in the methods that have both. The methods disagree on it if two put it in opposite orders, each by more than any stated margin, and it's otherwise too close to tell if one is within that margin. Signs are counted likewise. A percentage is null where the mean size is within the margin. Agreement between methods doesn't show that they're right.", "quantities": [{"quantity": "the free-energy barrier at 25 °C, in kJ/mol, as the largest rise from the separate reactants, their complex or an intermediate", "methods_and_checks": ["Each cluster is a free molecule, whose name gives the bond that breaks after a dash, or as atoms 1 and 2 of its SMILES, and one step's rate isn't a film's etch rate. The functionals' values are def2-TZVPD single points by PySCF 2.15.1, in SMD water unless another continuum is named, on B3LYP-D4's structures, which a learned potential proposed, and with B3LYP-D4's vibrations. Any CCSD(T) is Psi4 1.11's DLPNO, with MP2's correction to the basis limit and ωB97M-V's solvation. The separate reactants are the cluster alone, and the etchant with its waters, each at 1 mol/L but for water, which is pure. Every method's barrier is along the path whose top is the lowest found by ωB97M-V, though it may start from a minimum beside that path, and every method's highest free energy is on that same path, which needn't be the lowest by the other methods. These calculations missed their check against measurements. ωB97M-V's barriers are 13 kJ/mol (17%) off on average for molecules in water, and order 49 of 53 clearly different pairs rightly, but its differences are about as far off as the measured ones are large. Against films' etch rates it's 27 kJ/mol (30%) off for Si, Ge and their compounds, and 44 (54%) too low for metals' oxides. It orders only 24 of 35 clear pairs of films rightly, and wrongly makes nitride faster than silica in dilute HF, and Ge slower than Si in H₂O₂.", "In our oxidations by peroxides, ωB97M-V is on average 14 kJ/mol (about 12% of the barrier) above CCSD(T) at 100 highest saddles whose O–O is over 1.7 Å, by up to 49, but on average level with it at 292 shorter ones. So a barrier with a long O–O is probably too high, and its choice between two mechanisms with unlike O–O lengths is unreliable.", "The products' complex is the lowest oxidised form that was found, which may lie further steps beyond the last saddle.", "The etchant's parts start together, and the cost of bringing them together from a dilute bath is left out."], "members": [{"member": "SiH–Si at a corner of a ten-atom cage cut from silicon and capped with H, as on a (111) face", "note": "Oxidation in one step. Its zero leaves out the coming together of HF and H₂O₂ from a dilute bath, whose free energy is +10 kJ/mol by ωB97M-V at 1 mol/L, from three waters round each.", "ωB97M-V": 133.1, "PBE0-D3(BJ)": 117.0, "r²SCAN-D4": 84.3, "ωB97M-V in C-PCM": 146.5}, {"member": "SiH₂–Si on an edge of a ten-atom cage cut from silicon and capped with H, as on a (100) face", "note": "Oxidation in one step. Its zero leaves out the coming together of HF and H₂O₂ from a dilute bath, whose free energy is +10 kJ/mol by ωB97M-V at 1 mol/L, from three waters round each.", "ωB97M-V": 123.5, "PBE0-D3(BJ)": 112.1, "r²SCAN-D4": 82.9, "LC-ωPBE-D3(BJ)": 142.2, "ωB97M-V in C-PCM": 136.9}]}, {"quantity": "the path's highest free energy above the separate reactants at 25 °C, in kJ/mol", "methods_and_checks": ["Each cluster is a free molecule, whose name gives the bond that breaks after a dash, or as atoms 1 and 2 of its SMILES, and one step's rate isn't a film's etch rate. The functionals' values are def2-TZVPD single points by PySCF 2.15.1, in SMD water unless another continuum is named, on B3LYP-D4's structures, which a learned potential proposed, and with B3LYP-D4's vibrations. Any CCSD(T) is Psi4 1.11's DLPNO, with MP2's correction to the basis limit and ωB97M-V's solvation. The separate reactants are the cluster alone, and the etchant with its waters, each at 1 mol/L but for water, which is pure. Every method's barrier is along the path whose top is the lowest found by ωB97M-V, though it may start from a minimum beside that path, and every method's highest free energy is on that same path, which needn't be the lowest by the other methods. These calculations missed their check against measurements. ωB97M-V's barriers are 13 kJ/mol (17%) off on average for molecules in water, and order 49 of 53 clearly different pairs rightly, but its differences are about as far off as the measured ones are large. Against films' etch rates it's 27 kJ/mol (30%) off for Si, Ge and their compounds, and 44 (54%) too low for metals' oxides. It orders only 24 of 35 clear pairs of films rightly, and wrongly makes nitride faster than silica in dilute HF, and Ge slower than Si in H₂O₂.", "In our oxidations by peroxides, ωB97M-V is on average 14 kJ/mol (about 12% of the barrier) above CCSD(T) at 100 highest saddles whose O–O is over 1.7 Å, by up to 49, but on average level with it at 292 shorter ones. So a barrier with a long O–O is probably too high, and its choice between two mechanisms with unlike O–O lengths is unreliable.", "The products' complex is the lowest oxidised form that was found, which may lie further steps beyond the last saddle.", "The etchant's parts start together, and the cost of bringing them together from a dilute bath is left out."], "members": [{"member": "SiH–Si at a corner of a ten-atom cage cut from silicon and capped with H, as on a (111) face", "ωB97M-V": 133.1, "PBE0-D3(BJ)": 117.0, "r²SCAN-D4": 84.3, "ωB97M-V in C-PCM": 146.5}, {"member": "SiH₂–Si on an edge of a ten-atom cage cut from silicon and capped with H, as on a (100) face", "ωB97M-V": 123.5, "PBE0-D3(BJ)": 112.1, "r²SCAN-D4": 82.9, "LC-ωPBE-D3(BJ)": 142.2, "ωB97M-V in C-PCM": 136.9}]}]}